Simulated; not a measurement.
{"formula": "Fr2In2As2O", "space_group": "C2/m", "property": "orbital make-up of the electronic states", "method": {"name": "r²SCAN+rVV10, with Löwdin's projections of the states", "program": "our DFT code", "known_error": "In our tests on 61 crystals, our DFT code and VASP agreed within 0.05 eV on a centre and 1 point on a share nine times in ten, but another choice of orbitals often changes a share by 10 to 60% of itself, and typically moves a centre by 0.1 eV, or by 0.3 for an early metal's d and 0.7 for a metal's p."}, "notes": ["Our DFT code projects the states on free atoms' orbitals, made orthogonal by Löwdin's method, and our own script averages over energy, so counts and shares are approximate.", "A shell's centre is the mean energy of the middle 80% of its filled states, over all its element's atoms, and its marks are the means around their 10% and 90% points. Its count includes its share of the bonds, so a formally empty shell has one too.", "Energies are from the valence-band top, and states are counted down to −12 eV, or −17 for In 5s and As 4s. A shell may have gaps between its marks, so its centre is a mean and needn't be a level. Weight in a distant band can pull a mark far out, and the centre too.", "The shares of the highest filled and the lowest empty state are means over any states that are degenerate with them. Those within 0.3 eV can differ, since a flatter band nearby can outweigh that state.", "These states are calculated without spin–orbit coupling, which would split In 5p.", "The remaining notes are on the crystal's structure and ground state.", "Nearly all the compounds of Fr from which the hull is built are copies of like elements' compounds, so a missing competing phase is likelier than usual.", "The gap of an oxide of Zn, Cd, In or tetravalent Sn in r²SCAN+rVV10 is often half the real one."], "caution": "Some of these results are doubtful; see the notes after them.", "structure": {"cell": {"a": 13.216, "b": 4.348, "c": 8.643, "beta": 121.44}, "sites": [["Fr", "4i", 0.4389, 0, 0.6759], ["In", "4i", 0.1747, 0, 0.0605], ["As", "4i", 0.198, 0, 0.7635], ["O", "2a", 0, 0, 0]], "relaxed_in": "r²SCAN+rVV10", "starting_structure": "a guess, made by putting other elements into another crystal's structure, with its cell estimated from like compounds, by learned potentials and a fit to DFT's volumes"}, "values": {"filled_shells": {"In 5s": {"electrons_per_atom": 1.0, "centre_eV": -5.21, "lower_mark_eV": -10.3, "upper_mark_eV": -2.6}, "In 5p": {"electrons_per_atom": 1.5, "centre_eV": -4.06, "lower_mark_eV": -10.1, "upper_mark_eV": -0.9}, "As 4s": {"electrons_per_atom": 1.6, "centre_eV": -9.56, "lower_mark_eV": -11.1, "upper_mark_eV": -4.8}, "As 4p": {"electrons_per_atom": 4.0, "centre_eV": -1.47, "lower_mark_eV": -4.5, "upper_mark_eV": -0.2}, "O 2p": {"electrons_per_atom": 5.1, "centre_eV": -2.49, "lower_mark_eV": -5.3, "upper_mark_eV": -1.1}}, "shares_within_0.3_eV_of_the_valence_band_top_percent": {"As 4p": 84, "In 5p": 5, "O 2p": 4, "the rest": 7}, "shares_within_0.3_eV_of_the_conduction_band_bottom_percent": {"As 4p": 20, "As 4s": 15, "In 5s": 13, "In 5p": 4, "O 2p": 1, "the rest": 47}, "shares_of_the_highest_filled_state_percent": {"As 4p": 90, "O 2p": 5, "the rest": 4}, "shares_of_the_lowest_empty_state_percent": {"As 4s": 16, "As 4p": 16, "In 5s": 12, "In 5p": 4, "the rest": 52}}, "ground_state": {"method": "r²SCAN+rVV10", "program": "our DFT code", "energy_above_hull_meV_per_atom": 0, "magnetic_order": "none"}, "notes_on_the_results": {"notes": ["What a shell has below the lowest energy that is counted, as in the 2s bands of N, O and F, is left out, so its count can be short. That limit may run through a band here, so the marks and centres of In 5p may depend on it.", "The rest of the states lies in shells that aren't named, such as most elements' outer s, or in no orbital, as between the atoms. At the conduction-band bottom it is so large that the named shells are a poor description. Most metals' empty p shells aren't projected on, so their neighbours' counts and shares take in part of that weight."]}, "run_times": {"this_property": ["Our DFT code, r²SCAN+rVV10 single point with density of states (7 atoms, 7×7×7 k-mesh, 14×14×14 k-mesh for the density of states): 51 s on 16 vCPUs (AMD EPYC)."]}}